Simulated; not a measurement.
{"formula": "TmTcF7", "space_group": "P2_1", "property": "altermagnetism and spin splitting", "method": {"name": "r²SCAN", "program": "our DFT code", "known_error": "Its classing of a given order agreed with a second analysis for all 137 antiferromagnets in our tests, so it is as sure as the calculated order and structure."}, "notes": ["These values belong to the calculated collinear order, which may well not be the real one, and another order would have others.", "In the calculated order, spins are opposed in half of the Tc–Tc pairs at 5.23 Å and in half at 5.31 Å. The real crystal's pattern can be another.", "The class leaves out the moments of the 4f electrons that are held in the core, and so holds only while those have no order of their own.", "The remaining notes are on the crystal's structure and ground state.", "Tm is calculated as trivalent, with its 4f electrons held in the core, so their moment and levels are left out. Its PAW file is pslibrary's, regenerated with an added f projector that was set by agreement with VASP.", "Tm's empty 4f level may really lie below the conduction band, and narrow the gap.", "r²SCAN can choose the wrong magnetic order, or give one to a crystal that really has none."], "caution": "Some of these results are doubtful; see the notes after them.", "structure": {"cell": {"a": 5.811, "b": 5.58, "c": 8.015, "beta": 103.54}, "sites": [["Tm", "2a", 0.1528, 0, 0.1889], ["Tc", "2a", 0.3165, 0.9923, 0.7254], ["F", "2a", 0.0427, 0.2873, 0.0133], ["F", "2a", 0.1008, 0.2626, 0.7064], ["F", "2a", 0.0587, 0.764, 0.6956], ["F", "2a", 0.279, 0.9937, 0.4789], ["F", "2a", 0.3664, 0.9793, 0.9718], ["F", "2a", 0.4695, 0.2238, 0.2638], ["F", "2a", 0.4102, 0.7039, 0.2496]], "relaxed_in": "r²SCAN", "starting_structure": "a guess, made by putting other elements into another crystal's structure, and relaxing or resizing it with learned potentials"}, "values": {"is_altermagnet_without_4f_moments": false, "largest_spin_moment_within_a_sphere_without_4f_moments_μB": 1.72, "best_other_order_less_best_altermagnet_meV_per_magnetic_atom": -0.3}, "ground_state": {"method": "r²SCAN", "program": "our DFT code", "energy_above_hull_meV_per_atom": 0, "magnetic_order_without_4f_moments": "antiferromagnetic"}, "notes_on_the_results": {"notes": ["It isn't an altermagnet, since a translation takes one spin's atoms to the other's, which makes the two spins' bands the same at every k-point. Of the orders that were searched, the best altermagnet lies within 0.5 meV per Tc of it, which is too close to rank. That compares the best order of each sort on the structure and k-points of the search's rougher runs, and so leaves out what each gains by relaxing.", "The remaining notes are on the crystal's structure and ground state.", "Without a U, the gap in r²SCAN of a compound with moments on an open d shell can be several times too narrow."]}}